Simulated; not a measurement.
{"formula": "La6MgSn2S14", "space_group": "P3", "property": "Bader charges", "method": {"name": "r²SCAN, with Bader's analysis of the density", "program": "our DFT code", "known_error": "In our tests on over 100 crystals, our DFT code's and VASP's mean charges of an element differed by 0.01 e in the median, and by about 0.3 e at most, in perchlorates, where our DFT code's match a calculation with all the electrons."}, "notes": ["Sites are numbered by element in the order of the structure's list, and are given only where an element's atoms differ by 0.05 e or more.", "A Bader charge is not an oxidation state: in a salt it's usually smaller, and in an alloy it also counts how the atoms share the space.", "Our own script averages the atoms' charges, and gives any maximum of the density on a bond between two like atoms of a non-metal or metalloid to those atoms.", "The values leave out spin–orbit coupling.", "The remaining notes are on the crystal's structure and ground state.", "The gap in r²SCAN is typically 20 to 30% too narrow, by our tests."], "values": {"mean_charges_e": {"La": 1.96, "Mg": 1.69, "Sn": 1.6, "S": -1.19}, "charges_of_unlike_sites_e": {"S1": -1.08, "S2": -1.09, "S3": -1.07, "S4": -1.35, "S5": -1.35, "S6": -1.06}, "mean_basin_volumes_Å3": {"La": 20.9, "Mg": 5.7, "Sn": 16.7, "S": 28.5}}, "structure": {"cell": {"a": 10.38, "c": 6.04}, "sites": [["La", "3d", 0.1323, 0.3577, 0], ["La", "3d", 0.356, 0.2226, 0.4949], ["Mg", "1a", 0, 0, 0.7741], ["Sn", "1b", "1/3", "2/3", 0.4249], ["Sn", "1c", "2/3", "1/3", 0.9164], ["S", "1b", "1/3", "2/3", 0.8137], ["S", "1c", "2/3", "1/3", 0.3061], ["S", "3d", 0.0928, 0.5782, 0.2589], ["S", "3d", 0.0944, 0.2452, 0.5405], ["S", "3d", 0.2456, 0.1537, 0.0111], ["S", "3d", 0.5164, 0.0923, 0.7523]], "relaxed_in": "r²SCAN", "starting_structure": "a guess, made by putting other elements into another crystal's structure, and relaxing or resizing it with learned potentials"}, "ground_state": {"method": "r²SCAN", "program": "our DFT code", "energy_above_hull_meV_per_atom": 0, "magnetic_order": "none"}, "run_times": {"this_property": ["Our DFT code, r²SCAN single point with Bader charges (23 atoms, 72 k-points): 24 s on 16 vCPUs (AMD EPYC)."]}}